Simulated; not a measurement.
{"material": "amorphous La₆₄Si₃₆ oxynitride with 13% N", "family": "silicate, aluminate and oxynitride glasses", "design": {"Al": 0, "Mg": 0, "Sr": 0, "La": 64, "Y": 0, "Sc": 0, "Ta": 0, "Ti": 0, "nitrogen": 13}, "nominal_atomic_percent": {"La": 24.83, "Si": 13.97, "O": 53.25, "N": 7.96}, "method": "One small cell of this glass, which a learned potential quenched from the melt. r²SCAN in the DFT code relaxed the atoms without spin, in a cell whose volume the potential had set, and HSE06 was run on the result. A gap lies between a cell's highest filled and lowest empty levels at Γ, so tail and defect states count. The formation energy is from the elements' crystals and O₂ and N₂ molecules, with no correction. The quench is many orders of magnitude faster than any real melt's, and the glass has no hydrogen or pores, so a deposited film may be denser or lighter. This composition may crystallise, unmix or lose nitrogen when it is really melted.", "check_against_measurements": "None of these values has been checked against measurements.", "atoms_in_the_cell": {"La": 20, "N": 6, "O": 43, "Si": 11}, "shows_crystalline_order": false, "formation_energy_ev_per_atom": -3.202, "r2scan_gap_ev": 3.496, "hse06_gap_ev": 4.478, "relaxation": {"converged": true, "steps": 8, "energy_change_ev": -0.146, "largest_force_left_ev_per_angstrom": 0.035}, "structure_from_the_learned_potential": {"cubic_cell_side_angstrom": 10.694, "positions_angstrom": {"La": [[2.723, 0.869, 2.048], [6.724, 6.765, 5.99], [2.687, 1.482, 5.996], [6.294, 3.308, 5.132], [10.566, 7.668, 7.324], [9.423, 3.947, 7.361], [9.559, 1.138, 4.216], [6.983, 6.072, 1.408], [2.815, 8.06, 0.744], [2.999, 5.386, 6.729], [3.517, 4.013, 10.602], [10.175, 3.341, 0.847], [9.78, 5.708, 4.104], [5.265, 9.566, 3.845], [1.535, 8.805, 4.15], [7.432, 0.01, 7.101], [3.788, 8.84, 7.602], [5.626, 0.146, 10.595], [3.575, 5.612, 3.212], [10.112, 10.028, 0.719]], "N": [[6.464, 1.878, 8.757], [6.061, 4.409, 10.047], [9.332, 5.597, 1.586], [1.209, 5.359, 0.353], [1.774, 0.067, 7.868], [3.696, 1.765, 9.225]], "O": [[10.366, 5.784, 8.793], [3.248, 10.549, 4.454], [2.287, 3.911, 4.77], [4.883, 0.6, 7.006], [6.271, 1.633, 3.292], [2.09, 3.362, 2.171], [4.528, 9.939, 1.625], [5.997, 9.272, 8.829], [1.99, 7.13, 8.966], [10.466, 3.528, 3.559], [6.042, 4.142, 2.578], [7.925, 4.849, 5.105], [3.557, 7.841, 3.285], [6.841, 6.91, 9.804], [2.21, 7.647, 6.172], [9.088, 7.801, 5.245], [1.438, 0.997, 10.563], [1.565, 9.644, 1.936], [0.069, 10.217, 5.857], [7.32, 5.23, 7.748], [4.514, 3.123, 6.951], [0.979, 6.638, 2.732], [7.085, 2.338, 0.754], [0.013, 5.595, 6.219], [1.344, 1.589, 3.964], [8.664, 3.31, 9.634], [5.451, 8.652, 6.0], [8.211, 8.246, 7.958], [4.604, 2.243, 1.28], [4.883, 5.439, 5.133], [2.068, 4.522, 8.704], [9.855, 1.326, 1.878], [7.286, 7.798, 3.368], [8.06, 2.012, 5.947], [7.719, 10.057, 4.718], [4.281, 6.068, 1.077], [3.313, 9.881, 9.846], [0.155, 7.815, 0.49], [7.849, 9.244, 10.601], [0.251, 1.991, 6.718], [4.936, 6.265, 8.078], [9.633, 0.061, 8.213], [9.646, 9.337, 3.106]], "Si": [[7.323, 8.415, 9.306], [6.217, 5.62, 8.881], [7.065, 3.035, 9.865], [6.015, 2.604, 2.018], [4.902, 1.915, 8.036], [0.199, 0.423, 7.266], [0.147, 6.38, 1.267], [1.179, 5.749, 9.403], [8.463, 8.755, 4.052], [1.359, 3.191, 3.627], [2.467, 0.567, 9.353]]}}, "structure_relaxed_by_dft": {"cubic_cell_side_angstrom": 10.694, "positions_angstrom": {"La": [[2.705, 0.871, 2.033], [6.749, 6.791, 6.036], [2.66, 1.514, 6.009], [6.303, 3.333, 5.153], [10.586, 7.629, 7.344], [9.418, 3.928, 7.305], [9.529, 1.123, 4.163], [7.005, 6.064, 1.4], [2.832, 8.061, 0.814], [2.973, 5.402, 6.742], [3.523, 4.031, 10.644], [10.196, 3.364, 0.825], [9.795, 5.715, 4.08], [5.25, 9.572, 3.868], [1.472, 8.826, 4.161], [7.438, 0.022, 7.134], [3.751, 8.865, 7.578], [5.567, 0.156, 10.577], [3.585, 5.637, 3.249], [10.11, 10.046, 0.666]], "N": [[6.456, 1.868, 8.765], [6.069, 4.389, 10.073], [9.354, 5.603, 1.565], [1.252, 5.398, 0.344], [1.778, 0.059, 7.871], [3.714, 1.736, 9.24]], "O": [[10.348, 5.712, 8.797], [3.242, 10.545, 4.47], [2.275, 3.929, 4.757], [4.886, 0.61, 6.99], [6.33, 1.638, 3.293], [2.098, 3.385, 2.172], [4.531, 9.946, 1.651], [5.931, 9.233, 8.853], [1.923, 7.072, 8.829], [10.482, 3.53, 3.531], [6.119, 4.141, 2.585], [7.989, 4.837, 5.18], [3.533, 7.866, 3.262], [6.836, 6.892, 9.808], [2.21, 7.664, 6.135], [9.203, 7.808, 5.204], [1.396, 1.057, 10.546], [1.533, 9.667, 1.937], [0.106, 10.269, 5.825], [7.287, 5.193, 7.75], [4.493, 3.131, 6.968], [0.973, 6.697, 2.708], [7.098, 2.312, 0.753], [0.107, 5.59, 6.196], [1.361, 1.599, 3.954], [8.679, 3.274, 9.629], [5.383, 8.609, 5.997], [8.143, 8.242, 7.937], [4.613, 2.272, 1.337], [4.941, 5.447, 5.141], [2.077, 4.472, 8.71], [9.823, 1.336, 1.838], [7.331, 7.765, 3.386], [8.075, 1.991, 5.939], [7.72, 10.011, 4.771], [4.288, 6.066, 1.103], [3.257, 9.897, 9.905], [0.145, 7.837, 0.447], [7.841, 9.244, 10.564], [0.245, 2.003, 6.774], [4.909, 6.235, 8.126], [9.65, 0.017, 8.214], [9.61, 9.392, 3.09]], "Si": [[7.278, 8.405, 9.3], [6.209, 5.593, 8.896], [7.083, 3.013, 9.871], [6.052, 2.605, 2.025], [4.9, 1.917, 8.036], [0.199, 0.417, 7.264], [0.157, 6.408, 1.242], [1.172, 5.701, 9.378], [8.483, 8.75, 4.06], [1.367, 3.194, 3.616], [2.446, 0.584, 9.369]]}}, "run_times": ["a learned potential's quench at 7 K/ps in LAMMPS, 4 melts to a run, 4 runs (402 atoms): 2,241 to 2,268 s each on 4 vCPUs (Intel Xeon).", "a learned potential's quench of 6 small cells in LAMMPS (80 atoms): 221 s on 4 vCPUs (AMD EPYC).", "r²SCAN relaxation, 6 runs (80 to 82 atoms): 41 to 61 s each on 16 vCPUs (AMD EPYC).", "r²SCAN single point, 6 runs (80 to 82 atoms): 7 to 18 s each on 16 vCPUs (AMD EPYC, Intel Xeon).", "HSE06 single point, 6 runs (80 to 82 atoms): 15 to 43 s each on 16 vCPUs (AMD EPYC, Intel Xeon)."]}